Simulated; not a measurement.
{"material": "Fddd TiGe₂(111) on Fm-3m HfO₂(110)", "family": "metals on semiconductors and insulators", "design": {"substrate": "HfO2 Fm-3m", "film": "TiGe2", "fit": 1}, "method": "One abrupt interface between two stoichiometric slabs in vacuum, at 0 K, with the film strained to the substrate. Indices are on the axes of each space group's standard setting. Each crystal was relaxed beforehand in r²SCAN+rVV10 in VASP. The learned potential PET-MAD ranked its faces and endings, and with D3 chose the arrangement, and but for magnetic metals and some other magnets set the film's thinning and inner displacements and each slab's far face, which DFT holds as they are. r²SCAN+rVV10 in our DFT code (PAW, 480 eV, dipole correction) relaxed up to 6 Å on each side of the interface, and the same atoms of each slab alone, for up to three pairs of endings. The values are those of the pair with the highest work of separation less the cost of its two cuts, which is the potential's less what the bare slabs gain in DFT. Band edges are those of the unstrained bulk crystals in HSE06, plus any spin–orbit shift from r²SCAN in VASP, lined up by the atoms' potentials in each slab's middle, and followed to the interface along any field there.", "check_against_measurements": {"summary": "The barriers were compared with published measurements on 249 pairs, whatever face was measured and with a pair's two barriers related by its measured gap, and were 0.45 eV off for electrons and 0.53 for holes (root mean square), with the largest misses on wide gaps. Their differences between two substrates under one metal beat predicting none, though for electrons only narrowly without the gaps of over 5 eV, but those between two metals on one substrate didn't: they were 0.44 eV off against 0.38, though 70% of those measured at 0.2 eV or more had the right sign. The works were compared with those of 62 pairs, mostly from liquid drops on ceramics or glass and then raised by 28% (the median by which the solid metals' calculated surface energies exceed their liquids' measured surface tensions), and were 0.76 J/m² too high on average, most of all on nitrides, SiC and diamond, and their differences were worse than predicting none (1.04 against 0.54 J/m²). The dipole is unchecked. Where two metals' barriers were calculated to differ by 0.65 eV or more, the measured difference was typically a third of that, so a ranking of metals is the calculation's, and may not hold in real contacts. The 25 electron barriers that were calculated at 0.6 eV or less, with 1.5 eV or more for holes, were 0.5 eV too low on average. About a fifth of the library was added after this comparison: most of its magnets, ordered alloys and semimetals, every crystal of over 24 atoms, and those with Pr, Nd or a noble gas. Eleven electron barriers with those metals, seven of them Cr's, were then 0.77 eV off, or 0.43 without Cr on BN, which was 2.2 eV too low. Three more were stopped unfinished.", "properties": {"electron barrier": {"bar": "missed, with an error in a change of substrate of 0.63 eV, against a bar of 0.40 and 1.31 for predicting no change", "least_change_taken_as_resolved": "0.65 eV"}, "hole barrier": {"bar": "missed, with an error in a change of substrate of 0.80 eV, against a bar of 0.40 and 1.71 for predicting no change", "least_change_taken_as_resolved": "0.8 eV"}}, "failed": {"a barrier's change between two metals on one substrate": "an error of 0.44 eV, against a bar of 0.40 and 0.38 for predicting no change", "work of separation": "an error in a change of 1.04 J/m², against a bar of 0.45 and 0.54 for predicting no change"}}, "known_limit": "Against measurements of liquid metals on crystals with a gap, this method's works of separation did worse than predicting no change. They are those of ideal, clean faces, and can be many times the measured ones, above all on diamond, SiC and nitrides. Our DFT code often warns that a k-mesh, which is shifted off Γ, lacks the crystal's symmetry. For 107 bulk crystals with that warning, the HSE06 gaps were within 0.1 eV of VASP's. Its effect on the slabs is untested.", "warnings": ["Nothing tests how far the two crystals would react in time, or whether this interface could be grown. Other faces, endings or oxygen contents can give very different values."], "substrate": {"formula": "HfO2", "space_group": "Fm-3m", "lattice_lengths_A": [5.038, 5.038, 5.038], "face": "(110)", "cells_in_the_ending": 1, "outer_planes_before_relaxing": "HfO₂, HfO₂ at 1.8 Å", "on_the_relaxed_bare_face": "each element's outermost atom lies at a depth of 0.0 Å for O and 0.3 Å for Hf", "hse06_gap_eV": 5.43, "r2scan_rvv10_gap_without_spin_orbit_coupling_eV": 4.29, "spin_orbit_coupling_included": true, "bare_ionisation_energy_eV": 6.61, "bare_electron_affinity_eV": 1.18}, "film": {"formula": "TiGe2", "space_group": "Fddd", "lattice_lengths_A": [5.016, 8.589, 8.74], "face": "(111)", "cells_in_the_ending": 1, "outer_planes_before_relaxing": "Ge, Ge at 1.0 Å, Ti at 1.3 Å, Ti at 2.3 Å", "on_the_relaxed_bare_face": "each element's outermost atom lies at a depth of 0.0 Å for Ge and 1.1 Å for Ti", "note": "The lattice lengths are the unstrained crystal's, and the bare levels the strained film's.", "bare_work_function_eV": 4.49}, "fit": "3 cells of TiGe₂(111) on 4 of HfO₂(110), with [01-1] along [1-1-2], in 71.8 Å² and 186 atoms; the film is strained by +3.3% and −4.5% in the plane and +0.0% along its normal", "values": {"electron_barrier_eV": 1.77, "hole_barrier_eV": 3.66, "work_of_separation_J_per_m2": 0.78, "shortest_distance_across_A": 1.98, "interface_dipole_eV": 1.54}, "standard_errors": {}, "definitions": {"electron_barrier_eV": "The substrate's conduction edge less the Fermi level.", "hole_barrier_eV": "The Fermi level less the substrate's valence edge.", "work_of_separation_J_per_m2": "The energy to part the interface into two relaxed slabs, with the film still strained.", "shortest_distance_across_A": "The shortest distance between an atom of the substrate and one of the film.", "interface_dipole_eV": "How far joining raises the film's levels against the substrate's, from where a common vacuum level puts them."}, "search": ["the learned potential PET-MAD, with D3's dispersion, relaxed 32 placings, and has a work of separation of 0.93 J/m² for this one", "HfO₂ ends, before relaxing and in one cell of its face, in HfO₂, HfO₂ at 1.8 Å", "TiGe₂ ends, before relaxing and in one cell of its face, in Ge, Ge at 1.0 Å, Ti at 1.3 Å, Ti at 2.3 Å"], "other_endings": [], "bonding": "shortest distance across 1.98 Å (Ge–O, the film's atom first); contacts within 1.17 times their covalent radii and 0.7 Å of both atoms' shortest: Ge–O 4.2 per nm² at 1.98–2.01 Å, Ge–Hf 5.6 per nm² at 2.91–3.32 Å", "structure": {"cell_A": [[3.562, 5.038, 0.0], [-10.687, 5.038, 0.0], [0.0, 0.0, 44.8]], "symbols": "Hf O O Hf O O Hf O O Hf O O Hf O O Hf O O Hf O O Hf O O Hf O O Hf O O Hf O O Hf O O Hf O O Hf O O Hf O O Hf O O Hf O O Hf O O Hf O O Hf O O Hf O O Hf O O Hf O O Hf O O Hf O O Hf O O Hf O O Hf O O Hf O O Hf O O Hf O O Hf O O Hf O O Hf O O Hf O O Hf O O Hf O O Hf O O Hf O O Hf O O Hf O O Hf O O Hf O O Hf O O Ge Ge Ti Ti Ge Ge Ge Ge Ti Ti Ge Ge Ge Ge Ti Ti Ge Ge Ge Ge Ti Ti Ge Ge Ge Ge Ti Ti Ge Ge Ge Ge Ti Ti Ge Ge Ge Ge Ti Ti Ge Ge Ge Ge Ti Ti Ge Ge Ge Ge Ti Ti Ge Ge", "substrate_atoms": 132, "positions_from_the_learned_potential_A": [[-3.56, 5.03, 7.25], [-5.34, 6.25, 7.0], [-5.34, 8.86, 6.99], [-5.34, 7.55, 8.65], [-7.12, 3.76, 8.82], [-7.12, 6.3, 8.82], [-7.13, 5.04, 10.67], [-5.34, 6.3, 10.6], [-5.34, 8.82, 10.6], [-5.34, 7.56, 12.39], [-7.12, 8.82, 12.39], [-3.56, 6.3, 12.39], [-7.12, 5.04, 14.17], [-5.34, 6.3, 14.17], [-5.34, 8.82, 14.17], [-5.34, 7.56, 15.95], [-7.12, 8.82, 15.95], [-7.12, 6.3, 15.95], [-7.12, 5.04, 17.73], [-5.34, 6.3, 17.73], [-5.34, 8.82, 17.73], [-5.34, 7.56, 19.51], [-7.12, 8.82, 19.51], [-7.12, 6.3, 19.51], [-7.15, 5.05, 21.22], [-5.33, 6.24, 21.31], [-5.34, 8.78, 21.3], [-5.34, 7.57, 23.14], [-7.1, 8.84, 23.07], [-7.16, 6.36, 23.03], [-7.18, 5.09, 24.64], [-5.37, 6.21, 24.78], [-5.29, 8.85, 24.8], [0.0, 5.03, 7.25], [-1.78, 6.25, 7.0], [-5.34, 3.82, 6.99], [-1.78, 7.55, 8.65], [-3.56, 3.76, 8.82], [-3.56, 6.3, 8.82], [-3.56, 5.04, 10.67], [-1.78, 6.3, 10.6], [-5.34, 3.78, 10.6], [-5.34, 2.52, 12.39], [-7.12, 3.78, 12.39], [-0.0, 6.3, 12.39], [-3.56, 5.04, 14.17], [-1.78, 6.3, 14.17], [-5.34, 3.78, 14.17], [-1.78, 7.56, 15.95], [-7.12, 3.78, 15.95], [-3.56, 6.3, 15.95], [-3.56, 5.04, 17.73], [-1.78, 6.3, 17.73], [-5.34, 3.78, 17.73], [-5.34, 2.52, 19.51], [-7.12, 3.78, 19.51], [-3.56, 6.3, 19.51], [-3.57, 5.04, 21.24], [-1.75, 6.25, 21.34], [-5.3, 3.72, 21.31], [-5.34, 2.53, 23.09], [-7.08, 3.83, 23.03], [-3.52, 6.35, 23.1], [-3.64, 5.09, 24.77], [-1.88, 6.29, 25.04], [-5.43, 3.74, 24.95], [-7.12, 5.03, 7.25], [-8.91, 6.25, 7.0], [1.78, 3.82, 6.99], [-8.9, 7.55, 8.65], [-7.12, 8.8, 8.82], [0.0, 1.26, 8.82], [3.56, 5.04, 10.67], [-8.91, 6.3, 10.6], [1.78, 3.78, 10.6], [1.78, 2.52, 12.39], [-0.0, 3.78, 12.39], [-7.12, 6.3, 12.39], [-0.0, 0.0, 14.17], [-8.91, 6.3, 14.17], [1.78, 3.78, 14.17], [1.78, 2.52, 15.95], [-0.0, 3.78, 15.95], [-0.0, 1.26, 15.95], [0.0, 0.0, 17.73], [-8.91, 6.3, 17.73], [1.78, 3.78, 17.73], [1.78, 2.52, 19.51], [-0.0, 3.78, 19.51], [-0.0, 1.26, 19.51], [-7.11, 10.06, 21.24], [-8.93, 6.26, 21.3], [1.77, 3.75, 21.32], [1.77, 2.56, 23.17], [-0.05, 3.81, 23.08], [-0.02, 1.29, 23.11], [-10.61, 5.02, 24.73], [-8.88, 6.31, 24.87], [1.77, 3.91, 24.78], [-7.12, 10.07, 7.25], [-1.78, 1.21, 7.0], [-1.78, 3.82, 6.99], [-1.78, 2.52, 8.65], [0.0, 3.76, 8.82], [0.0, 6.3, 8.82], [-0.0, 5.04, 10.67], [-1.78, 1.26, 10.6], [-1.78, 3.78, 10.6], [-1.78, 2.52, 12.39], [-3.56, 3.78, 12.39], [-0.0, 1.26, 12.39], [-0.0, 5.04, 14.17], [-1.78, 1.26, 14.17], [-1.78, 3.78, 14.17], [-1.78, 2.52, 15.95], [-3.56, 3.78, 15.95], [-0.0, 6.3, 15.95], [-0.0, 5.04, 17.73], [-1.78, 1.26, 17.73], [-1.78, 3.78, 17.73], [-1.78, 2.52, 19.51], [-3.56, 3.78, 19.51], [-0.0, 6.3, 19.51], [0.01, 5.01, 21.23], [-1.81, 1.23, 21.35], [-1.8, 3.73, 21.32], [-1.77, 2.53, 23.1], [-3.57, 3.83, 23.16], [0.01, 6.35, 23.23], [0.04, 5.02, 24.79], [-1.68, 1.31, 25.05], [-1.73, 3.81, 24.96], [1.31, 4.42, 37.81], [-0.04, 2.16, 37.08], [-1.09, 4.61, 36.69], [-2.34, 1.56, 35.79], [1.26, 3.92, 35.35], [-1.13, 5.97, 34.46], [-1.1, 3.27, 34.18], [1.28, 5.33, 33.17], [1.28, 2.66, 32.86], [-1.1, 4.59, 31.91], [-1.07, 1.95, 31.53], [1.26, 3.95, 30.56], [0.14, 6.31, 30.34], [-1.12, 3.33, 29.23], [-2.2, 5.72, 29.11], [1.1, 2.57, 27.89], [0.18, 5.06, 27.69], [-1.41, 2.57, 26.51], [-3.44, 4.42, 37.81], [-1.23, 7.19, 37.08], [-5.84, 4.61, 36.69], [-3.53, 6.6, 35.79], [-3.49, 3.92, 35.35], [-5.88, 5.97, 34.46], [-5.85, 3.27, 34.18], [-3.47, 5.33, 33.17], [-3.47, 2.66, 32.86], [-5.84, 4.61, 31.89], [-2.28, 7.0, 31.54], [-3.45, 3.96, 30.61], [-4.63, 6.29, 30.24], [-5.83, 3.36, 29.21], [-6.98, 5.72, 28.93], [-3.49, 2.61, 28.1], [-4.36, 5.05, 27.68], [-2.1, 7.6, 26.52], [-8.19, 4.42, 37.81], [-5.98, 7.19, 37.08], [-7.03, 9.64, 36.69], [-8.28, 6.6, 35.79], [-8.24, 3.92, 35.35], [0.06, 0.93, 34.46], [-7.04, 8.31, 34.18], [-8.22, 5.33, 33.17], [-4.66, 7.7, 32.86], [-7.02, 9.63, 31.89], [-7.02, 6.96, 31.57], [-8.16, 3.97, 30.56], [-9.36, 6.32, 30.23], [-6.98, 8.4, 29.46], [-1.05, 0.64, 29.0], [-4.54, 7.62, 27.96], [-9.31, 5.01, 27.67], [-7.1, 7.83, 27.08]], "relaxed_positions_A": [[-3.56, 5.03, 7.25], [-5.34, 6.25, 7.0], [-5.34, 8.86, 6.99], [-5.34, 7.55, 8.65], [-7.12, 3.76, 8.82], [-7.12, 6.3, 8.82], [-7.13, 5.04, 10.67], [-5.34, 6.3, 10.6], [-5.34, 8.82, 10.6], [-5.34, 7.56, 12.39], [-7.12, 8.82, 12.39], [-3.56, 6.3, 12.39], [-7.12, 5.04, 14.17], [-5.34, 6.3, 14.17], [-5.34, 8.82, 14.17], [-5.34, 7.56, 15.95], [-7.12, 8.82, 15.95], [-7.12, 6.3, 15.95], [-7.12, 5.04, 17.73], [-5.34, 6.3, 17.73], [-5.34, 8.82, 17.73], [-5.34, 7.56, 19.51], [-7.12, 8.82, 19.51], [-7.12, 6.3, 19.51], [-7.14, 5.04, 21.25], [-5.33, 6.19, 21.29], [-5.34, 8.72, 21.29], [-5.34, 7.58, 23.17], [-7.11, 8.87, 23.07], [-7.16, 6.39, 23.02], [-7.18, 5.1, 24.67], [-5.38, 6.21, 24.75], [-5.29, 8.86, 24.79], [0.0, 5.03, 7.25], [-1.78, 6.25, 7.0], [-5.34, 3.82, 6.99], [-1.78, 7.55, 8.65], [-3.56, 3.76, 8.82], [-3.56, 6.3, 8.82], [-3.56, 5.04, 10.67], [-1.78, 6.3, 10.6], [-5.34, 3.78, 10.6], [-5.34, 2.52, 12.39], [-7.12, 3.78, 12.39], [0.0, 6.3, 12.39], [-3.56, 5.04, 14.17], [-1.78, 6.3, 14.17], [-5.34, 3.78, 14.17], [-1.78, 7.56, 15.95], [-7.12, 3.78, 15.95], [-3.56, 6.3, 15.95], [-3.56, 5.04, 17.73], [-1.78, 6.3, 17.73], [-5.34, 3.78, 17.73], [-5.34, 2.52, 19.51], [-7.12, 3.78, 19.51], [-3.56, 6.3, 19.51], [-3.57, 5.02, 21.27], [-1.75, 6.2, 21.32], [-5.32, 3.66, 21.3], [-5.34, 2.54, 23.14], [-7.07, 3.86, 23.05], [-3.51, 6.38, 23.09], [-3.62, 5.11, 24.77], [-1.87, 6.32, 25.05], [-5.4, 3.75, 24.94], [-7.12, 5.03, 7.25], [-8.91, 6.25, 7.0], [1.78, 3.82, 6.99], [-8.9, 7.55, 8.65], [-7.12, 8.8, 8.82], [0.0, 1.26, 8.82], [3.56, 5.04, 10.67], [-8.91, 6.3, 10.6], [1.78, 3.78, 10.6], [1.78, 2.52, 12.39], [0.0, 3.78, 12.39], [-7.12, 6.3, 12.39], [0.0, 0.0, 14.17], [-8.91, 6.3, 14.17], [1.78, 3.78, 14.17], [1.78, 2.52, 15.95], [0.0, 3.78, 15.95], [0.0, 1.26, 15.95], [0.0, 0.0, 17.73], [-8.91, 6.3, 17.73], [1.78, 3.78, 17.73], [1.78, 2.52, 19.51], [0.0, 3.78, 19.51], [0.0, 1.26, 19.51], [-7.13, 10.06, 21.27], [-8.93, 6.2, 21.27], [1.79, 3.69, 21.3], [1.77, 2.57, 23.2], [-0.02, 3.83, 23.06], [-0.03, 1.31, 23.09], [-10.61, 5.05, 24.74], [-8.9, 6.3, 24.84], [1.77, 3.92, 24.77], [-7.12, 10.07, 7.25], [-1.78, 1.21, 7.0], [-1.78, 3.82, 6.99], [-1.78, 2.52, 8.65], [0.0, 3.76, 8.82], [0.0, 6.3, 8.82], [-0.0, 5.04, 10.67], [-1.78, 1.26, 10.6], [-1.78, 3.78, 10.6], [-1.78, 2.52, 12.39], [-3.56, 3.78, 12.39], [0.0, 1.26, 12.39], [0.0, 5.04, 14.17], [-1.78, 1.26, 14.17], [-1.78, 3.78, 14.17], [-1.78, 2.52, 15.95], [-3.56, 3.78, 15.95], [0.0, 6.3, 15.95], [0.0, 5.04, 17.73], [-1.78, 1.26, 17.73], [-1.78, 3.78, 17.73], [-1.78, 2.52, 19.51], [-3.56, 3.78, 19.51], [0.0, 6.3, 19.51], [0.02, 5.01, 21.26], [-1.81, 1.17, 21.31], [-1.81, 3.68, 21.32], [-1.77, 2.57, 23.18], [-3.61, 3.86, 23.12], [0.01, 6.37, 23.22], [0.03, 5.03, 24.8], [-1.67, 1.33, 25.04], [-1.76, 3.87, 24.82], [1.35, 4.45, 37.89], [-0.01, 2.18, 37.16], [-1.06, 4.63, 36.78], [-2.31, 1.59, 35.88], [1.29, 3.95, 35.43], [-1.1, 5.99, 34.55], [-1.07, 3.3, 34.27], [1.31, 5.36, 33.25], [1.31, 2.69, 32.95], [-1.08, 4.59, 31.96], [-1.03, 1.96, 31.62], [1.29, 3.95, 30.66], [0.18, 6.3, 30.41], [-1.09, 3.31, 29.3], [-2.15, 5.67, 29.16], [1.14, 2.49, 27.94], [0.24, 5.03, 27.7], [-1.43, 2.43, 26.66], [-3.4, 4.45, 37.89], [-1.2, 7.22, 37.16], [-5.81, 4.63, 36.78], [-3.49, 6.62, 35.88], [-3.46, 3.95, 35.43], [-5.84, 5.99, 34.55], [-5.82, 3.3, 34.27], [-3.44, 5.36, 33.25], [-3.44, 2.69, 32.95], [-5.81, 4.61, 31.95], [-2.24, 7.02, 31.63], [-3.44, 3.97, 30.68], [-4.6, 6.29, 30.29], [-5.8, 3.32, 29.3], [-6.94, 5.66, 28.96], [-3.49, 2.56, 28.18], [-4.32, 5.03, 27.7], [-2.11, 7.62, 26.55], [-8.15, 4.45, 37.89], [-5.95, 7.22, 37.16], [-7.0, 9.67, 36.78], [-8.24, 6.62, 35.88], [-8.21, 3.95, 35.43], [0.09, 0.95, 34.55], [-7.0, 8.33, 34.27], [-8.19, 5.36, 33.25], [-4.62, 7.73, 32.95], [-6.99, 9.66, 31.95], [-6.97, 6.99, 31.67], [-8.16, 3.98, 30.65], [-9.32, 6.32, 30.29], [-6.99, 8.37, 29.48], [-1.01, 0.63, 29.09], [-4.49, 7.57, 27.98], [-9.28, 4.95, 27.71], [-7.03, 7.75, 27.1]], "largest_force_eV_per_A": 0.073}, "run_times": ["structure search with the learned potential PET-MAD and D3 (186 atoms): 488 s on 16 vCPUs (AMD EPYC).", "r²SCAN+rVV10 potentials and edges of a bulk crystal in our DFT code (3 atoms): 7 s on 16 vCPUs (Intel Xeon).", "HSE06 band edges of a bulk crystal in our DFT code (3 atoms): 8 s on 16 vCPUs (Intel Xeon).", "r²SCAN+rVV10 relaxation of a slab in our DFT code, 3 runs (54 to 186 atoms): 96 to 3,283 s each on 16 vCPUs (Intel Xeon).", "r²SCAN+rVV10 single point of a slab in our DFT code (186 atoms): 517 s on 60 vCPUs (Intel Xeon).", "r²SCAN+rVV10 single point of a slab in our DFT code, 2 runs (54 to 132 atoms): 62 to 452 s each on 16 vCPUs (AMD EPYC, Intel Xeon)."]}